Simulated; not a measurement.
{"reaction": "Ru(dmpd)2 + Si(OH)4 → Ru(OSi(OH)3)(dmpd) + Hdmpd", "site": "Si(OH)4 stands for a silanol, in a model with no Si–H. The surface is silica.", "what": "Exchange. It breaks Ru–C and H–O, and makes Ru–O and H–C.", "abbreviations": {"dmpd": "2,4-dimethylpentadienyl, C7H11", "Hdmpd": "2,4-dimethyl-1,3-pentadiene, C7H12"}, "about": "In area-selective deposition, unwanted growth often starts at a few sites or flaws of the surface that should stay bare. This is one first reaction at such a site, of a precursor, a fragment of one, an inhibitor, a co-reactant or a by-product. The second reactant is a small molecule that stands for one site of a surface, and its other groups only cap the bonds that would go on into the solid. It's free in the gas, so it lacks the solid's stiffness, crowding and neighbouring sites, and a cap that bends round and binds can set a value or a trend. Each molecule is taken as a monomer, though some dimerise, as many of Al's do. The entropies and rates are those of two free molecules, so they don't give a chance of sticking to a surface. The reaction was listed by rule, so the same pair may react faster in another way, and its molecules may never have been made. A complex may be held by a cap, and needn't be the lowest. Formulas show which atoms were joined at the start, and no multiple bonds.", "method": {"program": "PySCF 2.15.1, in Gaussian basis sets with density fitting. Elements beyond Kr have scalar-relativistic core potentials, and lighter ones no relativity.", "search": "The learned potential OrbMol-v2 searched each molecule's shapes, conformers and spins. It sought the path from random guesses with the bonds half made, and by drawing the free molecules together, and followed each saddle down on both sides. Isomers of one complex are taken to interconvert freely.", "structures": "The lowest few forms of each molecule and the lowest path's saddles were relaxed in ωB97X-D3(BJ), in def2-TZVP with def2-SVP on C and H. So were that path's intermediates, and the reactants' complex and the deepest one where the potential binds them by over 34 kJ/mol, in one whole spin. That functional also gave the harmonic vibrations (by finite differences), the dipoles, the Mayer bond orders and the Hirshfeld charges, whose free atoms are spherical, spin-restricted Hartree–Fock ones.", "energies": "Single points on those structures in def2-TZVPD, with no counterpoise correction. ωB97M-V is the main method, and each molecule has the spin that is lowest in it. Open shells are unrestricted, and so is a singlet saddle, pair's complex or molecule with a partly filled d shell, where ωB97X-D3(BJ) finds that lower. Those states were tested for stability only in that functional, from which the others start. The d⁰ molecules of Cr, Ru and Os were tested too, unless a doubt says otherwise, but are taken as open shells only where all four functionals prefer that by 8 kJ/mol or more, since exact exchange favours it. Other singlet molecules are restricted and untested. r²SCAN has no exact exchange, and usually puts barriers too low. Spin–orbit coupling is left out, but for the levels of free O, OH and halogen atoms, which are from separate first-order PBE0 runs in our DFT code.", "thermal_terms": "Ideal gases at 1 bar, of rigid rotors with unscaled harmonic vibrations, each in one conformer. The entropy of modes under about 100 cm⁻¹ is damped by Grimme's formula. All the methods share these terms.", "rates": "Transition-state theory from the free reactants over each saddle, with Eckart's tunnelling. That is in series with their meeting, as hard spheres 5 Å across, and with the products' parting, by detailed balance with such a meeting (or for a single product, with its falling apart at kT/h). They're forward rates, in the limit of high pressure, with any complex in a steady state. An error of 10 kJ/mol changes one eightfold at 300 °C. The shared entropies' error can be tenfold too, and isn't in the spread."}, "known_errors": ["Against measurements on small molecules, ωB97M-V missed three of our five marks. Its reaction enthalpies are off by 7 kJ/mol on average (8%) in 27 cases with no transition metal, which passed, and by 20 (24%) in 14 with one, which missed. Its 16 rates of abstraction are off threefold on average, which passed. Its 12 other rates are off twentyfold, and their changes between like cases by 106%, which missed. The worst are its only two of transition metals: Ti(NMe2)4 with NH3 is ten million times too slow, for no known reason, and Fe(CO)4 with H2, which changes spin, 20,000 times too fast. Its 20 activation energies are off by 7 kJ/mol (42%), which missed. In that order CCSD(T), which lacks that Ti case, is off by 6%, 16%, elevenfold, eightfold and 21%. Four more cases have no calculated rate. Nearly all the rates are of silanes and germanes, and none is of Mo, W, Ru, Rh or Ir, nor of an exchange between centres, a silylation, an addition to an oxo or a transfer of O.", "In 47 random cases with a rate, most of them small, a separate search from other random starts gave one over ten times higher in 1 (2%), by 300,000 times, and over ten times lower in 2.", "DFT refines only the potential's lowest saddle for a stage, unless that fails. ", "No site's model was checked against a measurement on a surface. So a small difference between two sites may be chance."], "molecules": {"Ru(dmpd)2": {"spin": "singlet", "reacting_bonds": ["Ru–C 2.15 Å, order 0.51; summed over that group's 5 donor atoms, 2.79"], "charges_e": ["Ru +0.38"], "dipole_D": 2.13, "symmetry_number": 2}, "Si(OH)4": {"spin": "singlet", "reacting_bonds": ["H–O 0.96 Å, order 0.94"], "dipole_D": 0.01, "symmetry_number": 2}, "Ru(OSi(OH)3)(dmpd)": {"spin": "singlet", "reacting_bonds": ["Ru–O 2.03 Å, order 0.53"], "charges_e": ["Ru +0.41"], "dipole_D": 2.28, "symmetry_number": 1}, "Hdmpd": {"spin": "singlet", "reacting_bonds": ["H–C 1.10 Å, order 0.96"], "dipole_D": 0.53, "symmetry_number": 1}}, "reaction_enthalpy_at_298_K_kJ_mol": {"ωB97M-V": 114.1, "PW6B95-D3(BJ)": 111.5, "PBE0-D3(BJ)": 121.5, "r²SCAN-D4": 111.0, "range": "10.5 kJ/mol, 9% of their mean size", "signs": "agree"}, "of_which_zero_point_kJ_mol": -3.5, "reaction_entropy_at_298_K_J_mol_K": 59.9, "ωB97M-V_reaction_free_energy_at_1_bar_kJ_mol": {"100 °C": 92.7, "200 °C": 88.4, "300 °C": 84.5, "400 °C": 80.8}, "paths": [{"whole_spin": "singlet", "tries": 248, "path": "The lowest found. A lower one may exist.", "stages": [{"saddle_between": "the reactants' complex and the products' complex, by descents on the potential, whose saddle is like this one", "imaginary_mode_cm-1": "1366i", "enthalpy_over_the_free_reactants_at_298_K_kJ_mol": {"ωB97M-V": 56.6, "PW6B95-D3(BJ)": 54.4, "PBE0-D3(BJ)": 47.0, "r²SCAN-D4": 28.9, "range": "27.7 kJ/mol, 59% of their mean size", "signs": "agree"}, "of_which_zero_point_kJ_mol": -8.6, "entropy_at_298_K_J_mol_K": -181.0, "parting": ["Ru–C 2.13 Å, order 0.52; summed over that group's 5 donor atoms, 1.87", "H–O 1.22 Å, order 0.39"], "forming": ["Ru–O 2.10 Å, order 0.35", "H–C 1.37 Å, order 0.56"], "charge_on_the_first_reactants_atoms_e": 0.16, "structure_Å": "Ru 0.00 0.00 0.00; C 1.35 -1.43 0.95; H 2.08 -1.97 0.33; H 0.73 -2.08 1.56; C 1.72 -0.12 1.33; C 3.11 0.39 1.03; H 3.76 0.20 1.90; H 3.13 1.47 0.83; H 3.54 -0.14 0.17; C 0.78 0.83 1.85; H 1.15 1.85 2.00; C -0.64 0.66 1.94; C -1.25 -0.60 1.64; H -2.35 -0.56 1.56; H -0.90 -1.53 2.07; C -1.49 1.86 2.27; H -1.80 1.79 3.33; H -0.96 2.81 2.13; H -2.41 1.87 1.67; C 0.16 -0.42 -3.48; H -0.68 0.25 -3.69; H 0.44 -1.09 -4.30; C 1.21 0.06 -2.67; C 2.53 -0.67 -2.77; H 3.32 -0.18 -2.18; H 2.40 -1.70 -2.39; H 2.86 -0.74 -3.82; C 1.13 1.06 -1.66; H 2.09 1.43 -1.32; C 0.00 1.80 -1.14; C -1.33 1.28 -1.15; H -2.09 1.90 -0.68; H -1.70 0.67 -1.98; C 0.28 3.17 -0.56; H 0.28 3.91 -1.37; H -0.49 3.47 0.16; H 1.26 3.21 -0.07; O -3.27 -1.48 -0.82; H -3.05 -0.60 -0.47; Si -1.94 -2.43 -1.00; O -2.30 -3.44 -2.25; H -2.93 -3.09 -2.88; O -0.63 -1.52 -1.31; H -0.32 -1.17 -2.44; O -1.62 -3.38 0.29; H -2.17 -4.17 0.35"}], "lowest_complexes_found": [{"what": "the reactants' complex", "enthalpy_over_the_free_reactants_at_298_K_kJ_mol": {"ωB97M-V": -34.7, "PW6B95-D3(BJ)": -33.5, "PBE0-D3(BJ)": -33.7, "r²SCAN-D4": -33.4, "range": "1.3 kJ/mol, 4% of their mean size", "signs": "agree"}, "entropy_at_298_K_J_mol_K": -166.3, "parting": ["Ru–C 2.16 Å, order 0.50; summed over that group's 5 donor atoms, 2.80", "H–O 0.98 Å, order 0.84"], "forming": ["Ru–O 3.76 Å, order 0.00", "H–C 2.32 Å, order 0.04"], "charge_on_the_first_reactants_atoms_e": 0.05}]}], "rates": {"°C": [100, 200, 300, 400], "log10_rate_constant_cm3_per_molecule_and_s": {"ωB97M-V": [-24.0, -22.2, -21.1, -20.3], "PW6B95-D3(BJ)": [-23.7, -22.0, -20.9, -20.1], "PBE0-D3(BJ)": [-23.6, -21.2, -20.2, -19.5], "r²SCAN-D4": [-22.1, -19.4, -18.6, -18.1], "range": [1.9, 2.8, 2.5, 2.2]}, "ωB97M-V_log10_chance_per_collision": [-14.4, -12.7, -11.6, -10.8], "ωB97M-V_limited_at_300_°C_by": "a saddle", "ωB97M-V_tunnelling_factor_at_the_highest_saddle": [1.0, 1.0, 1.0, 1.0]}, "doubts": ["Some of these results are doubtful; see the notes after them."], "notes_on_the_results": {"doubts": ["In the product the new group has bent back and binds the metal again (Ru–O 2.22 Å, order 0.22), which lowers its enthalpy and entropy. A surface may not allow that, unless it's by a neighbouring group of the site itself.", "On the potential the singlet saddle's descent towards the reactants stops in a strained form, about 22 kJ/mol over them. The way between the two wasn't sought, so the barrier may be higher."]}, "run_times": ["search over shapes, conformers and spins, with the learned potential OrbMol-v2, 2 runs (27 to 37 atoms): 134 to 268 s each on 16 vCPUs (AMD EPYC).", "ωB97X-D3(BJ) relaxations and vibrations, and single points in four functionals, in PySCF, 2 runs (27 to 37 atoms): 5,352 to 6,441 s each on 16 vCPUs (AMD EPYC).", "search over shapes, conformers and spins, with the learned potential OrbMol-v2, 2 runs (9 to 19 atoms): 23 to 59 s each on 4 vCPUs (AMD EPYC, Intel Xeon).", "ωB97X-D3(BJ) relaxations and vibrations, and single points in four functionals, in PySCF, 2 runs (9 to 19 atoms): 128 to 554 s each on 8 vCPUs (AMD EPYC).", "search for a reaction's path, with the learned potential OrbMol-v2 (46 atoms): 5,589 s on 16 vCPUs (AMD EPYC).", "ωB97X-D3(BJ) saddle search and vibrations, and single points in four functionals, in PySCF (46 atoms): 12,129 s on 32 vCPUs (AMD EPYC).", "ωB97X-D3(BJ) relaxation of a complex, its vibrations, and single points in four functionals, in PySCF (46 atoms): 12,565 s on 32 vCPUs (AMD EPYC).", "search for a reaction's path, with the learned potential OrbMol-v2 (46 atoms): 3,357 s on 32 vCPUs (AMD EPYC)."]}